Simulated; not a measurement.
{"material": "F-43m YNiBi(100) on Amm2 BaTiO₃(100)", "family": "junctions of semiconductors and insulators", "design": {"substrate": "BaTiO3 Amm2", "film": "YNiBi", "fit": 1}, "method": "One abrupt interface between two stoichiometric slabs in vacuum, at 0 K, with the film strained to the substrate. Indices are on the axes of each space group's standard setting. Each crystal was relaxed beforehand in r²SCAN+rVV10 in VASP. The learned potential PET-MAD ranked its faces and endings, and with D3 chose the arrangement, and but for magnetic metals and some other magnets set the film's thinning and inner displacements and each slab's far face, which DFT holds as they are. r²SCAN+rVV10 in our DFT code (PAW, 480 eV, dipole correction) relaxed up to 6 Å on each side of the interface, and the same atoms of each slab alone, for up to three pairs of endings. The values are those of the pair with the highest work of separation less the cost of its two cuts, which is the potential's less what the bare slabs gain in DFT. Band edges are those of the unstrained bulk crystals in HSE06, plus any spin–orbit shift from r²SCAN in VASP, lined up by the atoms' potentials in each slab's middle, and followed to the interface along any field there.", "check_against_measurements": {"summary": "The valence offsets were compared with published measurements on 103 pairs, whatever face was measured, and the conduction offsets on 40, many of them derived from measured gaps. They were 0.91 and 0.93 eV off (root mean square). Half of the valence offsets were within 0.38 eV, but 19 missed by over 1 eV, and the worst by 3.9 eV. Sorted afterwards, those with a face that is said to be made neutral by a partly filled plane, or with a warning of a field, did no better than predicting no change, and those with a gap of over 6 eV were about 1.2 eV off. The work and the dipole are unchecked. About a fifth of the library was added after this comparison: most of its magnets, ordered alloys and semimetals, every crystal of over 24 atoms, and those with Pr, Nd or a noble gas.", "properties": {"valence offset": {"bar": "missed, with a mean error in a change of 0.92 eV, against a bar of 0.35 and 1.76 for predicting no change", "least_change_taken_as_resolved": "0.95 eV"}, "conduction offset": {"bar": "missed, with a mean error in a change of 0.70 eV, against a bar of 0.35 and 1.42 for predicting no change", "least_change_taken_as_resolved": "0.95 eV"}}}, "known_limit": "Our DFT code often warns that a k-mesh, which is shifted off Γ, lacks the crystal's symmetry. For 107 bulk crystals with that warning, the HSE06 gaps were within 0.1 eV of VASP's. Its effect on the slabs is untested.", "warnings": ["Spin–orbit coupling may close or invert YNiBi's gap, which these edges don't allow for, so they may be out by a few tenths of an eV.", "Nothing tests how far the two crystals would react in time, or whether this interface could be grown. Other faces, endings or oxygen contents can give very different values."], "caution": "Some of these results are doubtful; see the notes after them.", "substrate": {"formula": "BaTiO3", "space_group": "Amm2", "lattice_lengths_A": [3.972, 5.668, 5.683], "face": "(100)", "cells_in_the_ending": 1, "outer_planes_before_relaxing": "TiO₂, BaO at 2.0 Å", "on_the_relaxed_bare_face": "each element's outermost atom lies at a depth of 0.0 Å for O, 0.1 Å for Ti and 1.9 Å for Ba", "hse06_gap_eV": 3.52, "r2scan_rvv10_gap_without_spin_orbit_coupling_eV": 2.44, "spin_orbit_coupling_included": true, "bare_ionisation_energy_eV": 7.51, "bare_electron_affinity_eV": 4.0}, "film": {"formula": "YNiBi", "space_group": "F-43m", "lattice_lengths_A": [6.427, 6.427, 6.427], "face": "(100)", "cells_in_the_ending": 2, "outer_planes_before_relaxing": "Ni, Y₂Bi₂ at 1.6 Å", "on_the_relaxed_bare_face": "each element's outermost atom lies at a depth of 0.0 Å for Ni, 1.1 Å for Bi and 1.3 Å for Y", "note": "The lattice lengths are the unstrained crystal's, and the bare levels the strained film's.", "hse06_gap_eV": 0.22, "r2scan_rvv10_gap_without_spin_orbit_coupling_eV": 0.3, "spin_orbit_coupling_included": true, "bare_ionisation_energy_eV": 3.63, "bare_electron_affinity_eV": 3.41}, "fit": "4 cells of YNiBi(100) on 5 of BaTiO₃(100), with [01-1] along [031], in 80.5 Å² and 209 atoms; the film is strained by −1.1% and −1.4% in the plane and +0.8% along its normal", "values": {"valence_offset_eV": 3.62, "conduction_offset_eV": 0.33, "work_of_separation_J_per_m2": 1.61, "shortest_distance_across_A": 1.79, "interface_dipole_eV": -0.26, "alignment": "a broken gap (type III), with the lower conduction edge in BaTiO₃ and the higher valence edge in YNiBi"}, "standard_errors": {"valence_offset_eV": 0.2, "conduction_offset_eV": 0.2, "interface_dipole_eV": 0.2}, "definitions": {"valence_offset_eV": "The film's valence edge less the substrate's.", "conduction_offset_eV": "The film's conduction edge less the substrate's.", "work_of_separation_J_per_m2": "The energy to part the interface into two relaxed slabs, with the film still strained.", "shortest_distance_across_A": "The shortest distance between an atom of the substrate and one of the film.", "interface_dipole_eV": "How far joining raises the film's levels against the substrate's, from where a common vacuum level puts them.", "standard_errors": "Rough allowances for tied endings, a field in a slab, charge in r²SCAN's bands or a semimetal's gap on the k-mesh. They aren't statistical, and leave out the method's own error."}, "search": ["the learned potential PET-MAD, with D3's dispersion, relaxed 32 placings of 2 pairs of endings, and has a work of separation of 1.64 J/m² for this one", "BaTiO₃ ends, before relaxing and in one cell of its face, in TiO₂, BaO at 2.0 Å", "YNiBi(100) is made neutral by a partly filled outer plane, and ends, before relaxing and in 2 cells of its face, in Ni, Y₂Bi₂ at 1.6 Å"], "other_endings": ["in the same DFT with BaTiO₃ ending in BaO, TiO₂ at 2.0 Å, which ranks 0.88 J/m² behind: valence offset +2.01 eV, conduction offset −1.29 eV, dipole +1.73 eV and work of separation 0.73 J/m², with a bare ionisation energy of 3.91 eV for BaTiO₃ and Ni–O nearest across (its joined cell's furthest atom, of Ni, moved 0.70 Å)"], "bonding": "shortest distance across 1.79 Å (Ni–O, the film's atom first); contacts within 1.17 times their covalent radii and 0.7 Å of both atoms' shortest: Ni–O 2.5 per nm² at 1.79–1.83 Å, Y–O 5.0 per nm² at 2.24–2.39 Å, Bi–Ti 2.5 per nm² at 3.12–3.27 Å", "structure": {"cell_A": [[-8.016, 4.013, 0.0], [-4.035, -8.027, 0.0], [0.0, 0.0, 56.0]], "symbols": "Ba O Ti O O Ba O Ti O O Ba O Ti O O Ba O Ti O O Ba O Ti O O Ba O Ti O O Ba O Ti O O Ba O Ti O O Ba O Ti O O Ba O Ti O O Ba O Ti O O Ba O Ti O O Ba O Ti O O Ba O Ti O O Ba O Ti O O Ba O Ti O O Ba O Ti O O Ba O Ti O O Ba O Ti O O Ba O Ti O O Ba O Ti O O Ba O Ti O O Ba O Ti O O Ba O Ti O O Ba O Ti O O Ni Y Bi Y Bi Ni Ni Y Bi Y Bi Ni Ni Y Bi Y Bi Ni Ni Y Bi Y Bi Ni Ni Y Bi Y Bi Ni Ni Y Bi Y Bi Ni Ni Y Bi Y Bi Ni Ni Y Bi Y Bi Ni Ni Y Bi Y Bi Ni Ni Y Bi Y Bi Ni Ni Y Bi Y Bi Ni Ni Y Bi Y Bi Ni Ni Y Bi Y Bi Ni Ni Y Bi Y Bi Ni", "substrate_atoms": 125, "positions_from_the_learned_potential_A": [[-8.03, -4.02, 7.36], [-5.97, -1.95, 7.31], [-6.05, -2.04, 9.2], [-5.99, -3.95, 9.22], [-7.97, -1.97, 9.22], [-8.03, -4.01, 11.25], [-5.97, -1.95, 11.24], [-6.07, -2.05, 13.21], [-5.98, -3.93, 13.21], [-7.95, -1.96, 13.21], [-8.03, -4.01, 15.2], [-5.97, -1.95, 15.2], [-6.07, -2.05, 17.19], [-5.98, -3.93, 17.19], [-7.95, -1.96, 17.19], [-8.03, -4.01, 19.17], [-5.97, -1.95, 19.17], [-6.02, -2.05, 21.09], [-5.98, -3.91, 21.17], [-7.92, -1.94, 21.2], [-8.04, -3.92, 23.13], [-5.83, -1.97, 23.31], [-5.89, -2.3, 25.23], [-5.93, -4.11, 25.2], [-7.84, -1.99, 25.0], [-8.02, -0.0, 7.36], [-5.96, 2.06, 7.31], [-6.04, 1.97, 9.2], [-5.98, 0.07, 9.22], [-7.96, 2.05, 9.22], [-8.02, 0.0, 11.25], [-5.96, 2.06, 11.24], [-6.06, 1.97, 13.21], [-5.97, 0.08, 13.21], [-7.94, 2.06, 13.21], [-8.02, 0.01, 15.2], [-5.96, 2.06, 15.2], [-6.06, 1.97, 17.19], [-5.97, 0.08, 17.19], [-7.94, 2.06, 17.19], [-8.02, 0.01, 19.17], [-5.96, 2.06, 19.17], [-6.06, 1.99, 21.09], [-5.96, 0.1, 21.18], [-7.94, 2.07, 21.17], [-7.93, -0.02, 23.17], [-5.99, 2.09, 23.17], [-6.09, 2.16, 25.03], [-6.1, 0.45, 25.71], [-8.02, 2.15, 24.95], [-4.02, -4.02, 7.36], [-1.96, -1.95, 7.31], [-2.04, -2.04, 9.2], [-9.99, 0.07, 9.22], [-3.95, -1.97, 9.22], [-4.02, -4.01, 11.25], [-1.96, -1.95, 11.24], [-2.05, -2.05, 13.21], [-9.98, 0.08, 13.21], [-3.94, -1.96, 13.21], [-4.02, -4.01, 15.2], [-1.96, -1.95, 15.2], [-2.05, -2.05, 17.19], [-9.98, 0.08, 17.19], [-3.94, -1.96, 17.19], [-4.02, -4.01, 19.17], [-1.96, -1.95, 19.17], [-2.05, -2.04, 21.08], [-9.96, 0.07, 21.18], [-3.94, -1.97, 21.13], [-3.98, -4.02, 23.14], [-2.06, -1.95, 23.1], [-1.86, -1.99, 24.92], [-9.92, 0.11, 25.02], [-3.88, -2.0, 25.55], [-4.01, -0.0, 7.36], [-5.98, -5.96, 7.31], [-6.06, -6.05, 9.2], [-1.97, 0.07, 9.22], [-7.98, -5.98, 9.22], [-4.01, 0.0, 11.25], [-5.98, -5.96, 11.24], [-6.08, -6.06, 13.21], [-1.96, 0.08, 13.21], [-7.96, -5.97, 13.21], [-4.01, 0.01, 15.2], [-5.98, -5.97, 15.2], [-6.08, -6.06, 17.19], [-1.96, 0.08, 17.19], [-7.96, -5.97, 17.19], [-4.01, 0.01, 19.17], [-5.98, -5.97, 19.17], [-6.1, -6.06, 21.11], [-1.96, 0.08, 21.16], [-7.96, -5.97, 21.17], [-4.06, -0.01, 23.15], [-5.92, -5.95, 23.1], [-6.29, -6.03, 24.96], [-2.0, 0.06, 24.9], [-8.04, -5.96, 24.92], [-8.01, 4.01, 7.36], [-9.98, -1.95, 7.31], [-10.07, -2.04, 9.2], [-10.0, -3.95, 9.22], [-3.96, -5.98, 9.22], [-12.04, -4.01, 11.25], [-9.98, -1.95, 11.24], [-10.08, -2.05, 13.21], [-10.0, -3.93, 13.21], [-3.95, -5.97, 13.21], [-12.05, -4.01, 15.2], [-9.98, -1.95, 15.2], [-10.08, -2.05, 17.19], [-10.0, -3.93, 17.19], [-3.95, -5.97, 17.19], [-12.05, -4.01, 19.17], [-9.98, -1.95, 19.17], [-10.07, -2.02, 21.09], [-9.98, -3.92, 21.16], [-3.92, -5.96, 21.15], [-4.01, -7.92, 23.12], [-10.03, -2.02, 23.27], [-10.03, -1.78, 25.17], [-9.85, -4.05, 25.58], [-3.82, -5.93, 25.56], [-8.9, 1.22, 48.69], [-2.91, -1.78, 47.42], [-9.93, -0.82, 47.56], [-6.88, 0.21, 47.42], [-5.88, -2.75, 47.56], [-5.88, 2.22, 45.86], [-7.9, -1.79, 45.86], [-7.89, 3.22, 44.27], [-6.89, 0.22, 44.23], [-9.91, -0.79, 44.27], [-8.91, -3.79, 44.23], [-8.89, 1.22, 42.64], [-4.89, -0.79, 42.64], [-2.88, -1.79, 41.02], [-9.9, -0.79, 41.02], [-6.89, 0.22, 41.02], [-5.89, -2.79, 41.02], [-5.88, 2.22, 39.4], [-7.9, -1.79, 39.4], [-7.89, 3.22, 37.78], [-6.89, 0.22, 37.78], [-9.9, -0.79, 37.78], [-8.91, -3.8, 37.78], [-8.89, 1.22, 36.16], [-4.89, -0.79, 36.16], [-2.88, -1.79, 34.54], [-9.9, -0.79, 34.54], [-6.89, 0.22, 34.54], [-5.89, -2.79, 34.54], [-5.88, 2.22, 32.92], [-7.9, -1.79, 32.92], [-7.88, 3.24, 31.35], [-6.89, 0.24, 31.27], [-9.91, -0.81, 31.36], [-8.9, -3.81, 31.25], [-8.92, 1.23, 29.72], [-4.88, -0.76, 29.67], [-9.09, -3.95, 27.7], [-9.79, -0.78, 28.25], [-6.74, 0.34, 27.82], [-6.04, -2.77, 28.27], [-7.95, -1.82, 26.8], [-6.9, -4.8, 48.69], [-8.93, -3.79, 47.42], [-3.9, 1.18, 47.56], [-4.89, -5.81, 47.42], [-7.87, 3.27, 47.56], [-3.89, -3.8, 45.86], [-1.87, 0.21, 45.86], [-5.9, -2.8, 44.27], [-4.9, -5.8, 44.23], [-3.88, 1.22, 44.27], [-2.88, -1.79, 44.23], [-6.9, -4.8, 42.64], [-10.91, -2.8, 42.64], [-8.91, -3.8, 41.02], [-3.88, 1.22, 41.02], [-4.9, -5.81, 41.02], [-7.89, 3.23, 41.02], [-3.89, -3.8, 39.4], [-1.87, 0.21, 39.4], [-5.89, -2.8, 37.78], [-4.9, -5.8, 37.78], [-3.88, 1.22, 37.78], [-2.88, -1.79, 37.78], [-6.9, -4.8, 36.16], [-10.91, -2.8, 36.16], [-8.91, -3.8, 34.54], [-3.88, 1.22, 34.54], [-4.9, -5.81, 34.54], [-7.89, 3.23, 34.54], [-3.89, -3.8, 32.92], [-1.87, 0.21, 32.92], [-5.89, -2.78, 31.37], [-4.89, -5.79, 31.25], [-3.87, 1.22, 31.34], [-2.88, -1.8, 31.27], [-6.88, -4.81, 29.69], [-10.91, -2.82, 29.63], [-3.17, -1.89, 27.79], [-3.72, 1.26, 28.18], [-4.63, -5.68, 27.7], [-8.02, 3.19, 28.2], [-1.85, 0.15, 26.73]], "relaxed_positions_A": [[-8.03, -4.02, 7.36], [-5.97, -1.95, 7.31], [-6.05, -2.04, 9.2], [-5.99, -3.95, 9.22], [-7.97, -1.97, 9.22], [-8.03, -4.01, 11.25], [-5.97, -1.95, 11.24], [-6.07, -2.05, 13.21], [-5.98, -3.93, 13.21], [-7.95, -1.96, 13.21], [-8.03, -4.01, 15.2], [-5.97, -1.95, 15.2], [-6.07, -2.05, 17.19], [-5.98, -3.93, 17.19], [-7.95, -1.96, 17.19], [-8.03, -4.01, 19.17], [-5.97, -1.95, 19.17], [-6.03, -2.05, 21.14], [-5.98, -3.91, 21.17], [-7.93, -1.94, 21.2], [-8.05, -3.92, 23.15], [-5.84, -1.96, 23.26], [-5.9, -2.25, 25.21], [-5.95, -4.06, 25.16], [-7.86, -1.97, 24.98], [-8.02, -0.0, 7.36], [-5.96, 2.06, 7.31], [-6.04, 1.97, 9.2], [-5.98, 0.07, 9.22], [-7.96, 2.05, 9.22], [-8.02, 0.0, 11.25], [-5.96, 2.06, 11.24], [-6.06, 1.97, 13.21], [-5.97, 0.08, 13.21], [-7.94, 2.06, 13.21], [-8.02, 0.01, 15.2], [-5.96, 2.06, 15.2], [-6.06, 1.97, 17.19], [-5.97, 0.08, 17.19], [-7.94, 2.06, 17.19], [-8.02, 0.01, 19.17], [-5.96, 2.06, 19.17], [-6.05, 1.99, 21.11], [-5.96, 0.11, 21.18], [-7.94, 2.07, 21.17], [-7.93, -0.01, 23.18], [-5.98, 2.09, 23.21], [-6.06, 2.14, 25.08], [-6.08, 0.36, 25.63], [-8.01, 2.13, 24.97], [-4.02, -4.02, 7.36], [-1.96, -1.95, 7.31], [-2.04, -2.04, 9.2], [-9.99, 0.07, 9.22], [-3.95, -1.97, 9.22], [-4.02, -4.01, 11.25], [-1.96, -1.95, 11.24], [-2.05, -2.05, 13.21], [-9.98, 0.08, 13.21], [-3.94, -1.96, 13.21], [-4.02, -4.01, 15.2], [-1.96, -1.95, 15.2], [-2.05, -2.05, 17.19], [-9.98, 0.08, 17.19], [-3.94, -1.96, 17.19], [-4.02, -4.01, 19.17], [-1.96, -1.95, 19.17], [-2.04, -2.04, 21.12], [-9.96, 0.06, 21.18], [-3.94, -1.96, 21.13], [-3.98, -4.0, 23.16], [-2.04, -1.95, 23.09], [-1.86, -2.0, 24.94], [-9.92, 0.09, 25.04], [-3.87, -1.98, 25.49], [-4.01, -0.0, 7.36], [-5.98, -5.96, 7.31], [-6.06, -6.05, 9.2], [-1.97, 0.07, 9.22], [-7.98, -5.98, 9.22], [-4.01, 0.0, 11.25], [-5.98, -5.96, 11.24], [-6.08, -6.06, 13.21], [-1.96, 0.08, 13.21], [-7.96, -5.97, 13.21], [-4.01, 0.01, 15.2], [-5.98, -5.97, 15.2], [-6.08, -6.06, 17.19], [-1.96, 0.08, 17.19], [-7.96, -5.97, 17.19], [-4.01, 0.01, 19.17], [-5.98, -5.97, 19.17], [-6.09, -6.06, 21.12], [-1.96, 0.08, 21.16], [-7.96, -5.96, 21.18], [-4.05, -0.01, 23.18], [-5.91, -5.94, 23.09], [-6.23, -6.01, 24.95], [-1.98, 0.07, 24.88], [-8.0, -5.95, 24.96], [-8.01, 4.01, 7.36], [-9.98, -1.95, 7.31], [-10.07, -2.04, 9.2], [-10.0, -3.95, 9.22], [-3.96, -5.98, 9.22], [-12.04, -4.01, 11.25], [-9.98, -1.95, 11.24], [-10.08, -2.05, 13.21], [-10.0, -3.93, 13.21], [-3.95, -5.97, 13.21], [-12.05, -4.01, 15.2], [-9.98, -1.95, 15.2], [-10.08, -2.05, 17.19], [-10.0, -3.93, 17.19], [-3.95, -5.97, 17.19], [-12.05, -4.01, 19.17], [-9.98, -1.95, 19.17], [-10.07, -2.01, 21.12], [-9.98, -3.92, 21.16], [-3.93, -5.95, 21.14], [-4.0, -7.94, 23.13], [-10.06, -2.01, 23.25], [-10.07, -1.82, 25.16], [-9.86, -3.98, 25.54], [-3.91, -5.94, 25.51], [-8.91, 1.2, 48.7], [-2.92, -1.8, 47.43], [-9.94, -0.85, 47.57], [-6.89, 0.19, 47.43], [-5.89, -2.77, 47.57], [-5.89, 2.2, 45.87], [-7.91, -1.81, 45.87], [-7.9, 3.2, 44.28], [-6.9, 0.2, 44.24], [-9.92, -0.81, 44.28], [-8.92, -3.82, 44.24], [-8.9, 1.19, 42.65], [-4.9, -0.81, 42.65], [-2.89, -1.81, 41.03], [-9.91, -0.81, 41.03], [-6.9, 0.19, 41.03], [-5.9, -2.82, 41.03], [-5.89, 2.2, 39.41], [-7.91, -1.82, 39.41], [-7.9, 3.2, 37.79], [-6.9, 0.19, 37.79], [-9.91, -0.81, 37.79], [-8.92, -3.82, 37.79], [-8.9, 1.19, 36.17], [-4.9, -0.81, 36.17], [-2.89, -1.81, 34.55], [-9.91, -0.81, 34.55], [-6.9, 0.19, 34.55], [-5.9, -2.82, 34.55], [-5.89, 2.2, 32.93], [-7.91, -1.82, 32.93], [-7.9, 3.21, 31.36], [-6.9, 0.21, 31.26], [-9.92, -0.84, 31.38], [-8.92, -3.84, 31.24], [-8.91, 1.19, 29.73], [-4.89, -0.8, 29.67], [-9.14, -3.95, 27.71], [-9.8, -0.81, 28.26], [-6.71, 0.29, 27.78], [-6.07, -2.81, 28.28], [-7.96, -1.84, 26.76], [-6.92, -4.82, 48.7], [-8.94, -3.81, 47.43], [-3.91, 1.16, 47.57], [-4.9, -5.83, 47.43], [-7.88, 3.25, 47.57], [-3.9, -3.82, 45.87], [-1.88, 0.19, 45.87], [-5.91, -2.82, 44.28], [-4.91, -5.82, 44.24], [-3.89, 1.2, 44.28], [-2.89, -1.81, 44.24], [-6.91, -4.83, 42.65], [-10.92, -2.82, 42.65], [-8.92, -3.82, 41.03], [-3.89, 1.2, 41.03], [-4.91, -5.83, 41.03], [-7.9, 3.2, 41.03], [-3.9, -3.82, 39.41], [-1.88, 0.19, 39.41], [-5.91, -2.82, 37.79], [-4.91, -5.83, 37.79], [-3.89, 1.2, 37.79], [-2.89, -1.81, 37.79], [-6.91, -4.83, 36.17], [-10.92, -2.82, 36.17], [-8.92, -3.82, 34.55], [-3.89, 1.2, 34.55], [-4.91, -5.83, 34.55], [-7.9, 3.2, 34.55], [-3.9, -3.82, 32.93], [-1.88, 0.19, 32.93], [-5.91, -2.8, 31.38], [-4.91, -5.82, 31.24], [-3.88, 1.19, 31.36], [-2.89, -1.83, 31.25], [-6.92, -4.83, 29.7], [-10.94, -2.84, 29.64], [-3.2, -1.93, 27.78], [-3.73, 1.25, 28.18], [-4.65, -5.72, 27.72], [-8.05, 3.13, 28.2], [-1.88, 0.11, 26.71]], "largest_force_eV_per_A": 0.061}, "notes_on_the_results": {"warnings": ["The slab of BaTiO₃ carries a field, by which its levels are put 0.25 eV lower at the interface than in its middle. The values are less sure for that.", "The slab of YNiBi carries a field, by which its levels are put 0.17 eV higher at the interface than in its middle. The values are less sure for that.", "YNiBi's bare levels, and so the dipole, are those of its partly filled plane, and may be far from a real surface's. So may the line-up, where the crystals hardly bond.", "In r²SCAN's narrower gaps the two crystals' bands overlap, so charge that passes between them may make the offsets too small.", "The crystals have begun to react or mix, and the values include that. These atoms have lost at least half of their shortest bonds to their own crystal, and are bonded to the other: 1 O of BaTiO₃ (from Ti to Y)."]}, "run_times": ["structure search with the learned potential PET-MAD and D3 (209 atoms): 623 s on 16 vCPUs (AMD EPYC).", "r²SCAN+rVV10 potentials and edges of a bulk crystal in our DFT code, 2 runs (3 to 5 atoms): 10 to 17 s each on 16 vCPUs (AMD EPYC, Intel Xeon).", "HSE06 band edges of a bulk crystal in our DFT code, 2 runs (3 to 5 atoms): 12 to 19 s each on 16 vCPUs (AMD EPYC, Intel Xeon).", "r²SCAN+rVV10 relaxation of a slab in our DFT code, 5 runs (84 to 209 atoms): 45 to 1,286 s each on 16 vCPUs (AMD EPYC, Intel Xeon).", "r²SCAN+rVV10 single point of a slab in our DFT code, 2 runs (209 atoms): 603 to 639 s each on 60 vCPUs (Intel Xeon).", "r²SCAN+rVV10 single point of a slab in our DFT code, 3 runs (84 to 125 atoms): 113 to 311 s each on 16 vCPUs (AMD EPYC, Intel Xeon)."]}